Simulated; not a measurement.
{"reaction": "Hf(CH3O)(MeCp)2(CH3) + HOSiH2OSiH2OH → Hf(OSiH2OSiH2OH)(MeCp)2(CH3) + CH3OH", "site": "HOSiH2OSiH2OH stands for a pair of neighbouring silanols. The surface is silica.", "what": "Exchange. It was sought as a relay, in which the first OH binds to the molecule's centre and gives its H to the second OH, which gives its own to the ligand.", "abbreviations": {"MeCp": "methylcyclopentadienyl, C6H7"}, "about": "In area-selective deposition, unwanted growth often starts at a few sites or flaws of the surface that should stay bare. This is one first reaction at such a site, of a precursor, a fragment of one, an inhibitor, a co-reactant or a by-product. The second reactant is a small molecule that stands for one site of a surface, and its other groups only cap the bonds that would go on into the solid. It's free in the gas, so it lacks the solid's stiffness, crowding and neighbouring sites, and a cap that bends round and binds can set a value or a trend. Each molecule is taken as a monomer, though some dimerise, as many of Al's do. The entropies and rates are those of two free molecules, so they don't give a chance of sticking to a surface. The reaction was listed by rule, so the same pair may react faster in another way, and its molecules may never have been made. A complex may be held by a cap, and needn't be the lowest. Formulas show which atoms were joined at the start, and no multiple bonds.", "method": {"program": "PySCF 2.15.1, in Gaussian basis sets with density fitting. Elements beyond Kr have scalar-relativistic core potentials, and lighter ones no relativity.", "search": "The learned potential OrbMol-v2 searched each molecule's shapes, conformers and spins. It sought the path from random guesses with the bonds half made, and by drawing the free molecules together, and followed each saddle down on both sides. Isomers of one complex are taken to interconvert freely.", "structures": "The lowest few forms of each molecule and the lowest path's saddles were relaxed in ωB97X-D3(BJ), in def2-TZVP with def2-SVP on C and H. So were that path's intermediates, and the reactants' complex and the deepest one where the potential binds them by over 34 kJ/mol, in one whole spin. That functional also gave the harmonic vibrations (by finite differences), the dipoles, the Mayer bond orders and the Hirshfeld charges, whose free atoms are spherical, spin-restricted Hartree–Fock ones.", "energies": "Single points on those structures in def2-TZVPD, with no counterpoise correction. ωB97M-V is the main method, and each molecule has the spin that is lowest in it. Open shells are unrestricted, and so is a singlet saddle, pair's complex or molecule with a partly filled d shell, where ωB97X-D3(BJ) finds that lower. Those states were tested for stability only in that functional, from which the others start. The d⁰ molecules of Cr, Ru and Os were tested too, unless a doubt says otherwise, but are taken as open shells only where all four functionals prefer that by 8 kJ/mol or more, since exact exchange favours it. Other singlet molecules are restricted and untested. r²SCAN has no exact exchange, and usually puts barriers too low. Spin–orbit coupling is left out, but for the levels of free O, OH and halogen atoms, which are from separate first-order PBE0 runs in our DFT code.", "thermal_terms": "Ideal gases at 1 bar, of rigid rotors with unscaled harmonic vibrations, each in one conformer. The entropy of modes under about 100 cm⁻¹ is damped by Grimme's formula. All the methods share these terms.", "rates": "Transition-state theory from the free reactants over each saddle, with Eckart's tunnelling. That is in series with their meeting, as hard spheres 5 Å across, and with the products' parting, by detailed balance with such a meeting (or for a single product, with its falling apart at kT/h). They're forward rates, in the limit of high pressure, with any complex in a steady state. An error of 10 kJ/mol changes one eightfold at 300 °C. The shared entropies' error can be tenfold too, and isn't in the spread."}, "known_errors": ["Against measurements on small molecules, ωB97M-V missed three of our five marks. Its reaction enthalpies are off by 7 kJ/mol on average (8%) in 27 cases with no transition metal, which passed, and by 20 (24%) in 14 with one, which missed. Its 16 rates of abstraction are off threefold on average, which passed. Its 12 other rates are off twentyfold, and their changes between like cases by 106%, which missed. The worst are its only two of transition metals: Ti(NMe2)4 with NH3 is ten million times too slow, for no known reason, and Fe(CO)4 with H2, which changes spin, 20,000 times too fast. Its 20 activation energies are off by 7 kJ/mol (42%), which missed. In that order CCSD(T), which lacks that Ti case, is off by 6%, 16%, elevenfold, eightfold and 21%. Four more cases have no calculated rate. Nearly all the rates are of silanes and germanes, and none is of Mo, W, Ru, Rh or Ir, nor of an exchange between centres, a silylation, an addition to an oxo or a transfer of O.", "In 47 random cases with a rate, most of them small, a separate search from other random starts gave one over ten times higher in 1 (2%), by 300,000 times, and over ten times lower in 2.", "DFT refines only the potential's lowest saddle for a stage, unless that fails. ", "No site's model was checked against a measurement on a surface. So a small difference between two sites may be chance."], "molecules": {"Hf(CH3O)(MeCp)2(CH3)": {"spin": "singlet", "reacting_bonds": ["Hf–O 1.95 Å, order 1.03"], "charges_e": ["Hf +0.56"], "dipole_D": 1.67, "symmetry_number": 1}, "HOSiH2OSiH2OH": {"spin": "singlet", "reacting_bonds": ["H–O 0.97 Å, order 0.93", "H–O 0.96 Å, order 0.94"], "dipole_D": 2.44, "symmetry_number": 1}, "Hf(OSiH2OSiH2OH)(MeCp)2(CH3)": {"spin": "singlet", "reacting_bonds": ["Hf–O 1.98 Å, order 0.92", "H–O 0.97 Å, order 0.89"], "charges_e": ["Hf +0.58"], "dipole_D": 3.77, "symmetry_number": 1}, "CH3OH": {"spin": "singlet", "reacting_bonds": ["H–O 0.96 Å, order 0.98"], "dipole_D": 1.78, "symmetry_number": 1}}, "reaction_enthalpy_at_298_K_kJ_mol": {"ωB97M-V": -40.1, "PW6B95-D3(BJ)": -42.1, "PBE0-D3(BJ)": -41.1, "r²SCAN-D4": -35.6, "range": "6.5 kJ/mol, 16% of their mean size", "signs": "agree"}, "of_which_zero_point_kJ_mol": 2.9, "reaction_entropy_at_298_K_J_mol_K": -39.9, "ωB97M-V_reaction_free_energy_at_1_bar_kJ_mol": {"100 °C": -25.0, "200 °C": -20.6, "300 °C": -16.1, "400 °C": -11.5}, "paths": [{"whole_spin": "singlet", "tries": 208, "path": "The lowest found. A lower one may exist.", "stages": [{"saddle_between": "the reactants' complex and the products' complex, by descents on the potential, whose saddle is like this one", "imaginary_mode_cm-1": "499i", "enthalpy_over_the_free_reactants_at_298_K_kJ_mol": {"ωB97M-V": -10.7, "PW6B95-D3(BJ)": -11.4, "PBE0-D3(BJ)": -12.5, "r²SCAN-D4": -13.9, "range": "3.2 kJ/mol, 26% of their mean size", "signs": "agree"}, "of_which_zero_point_kJ_mol": 5.4, "entropy_at_298_K_J_mol_K": -257.9, "parting": ["Hf–O 2.27 Å, order 0.43", "H–O 1.01 Å, order 0.76", "H–O 1.20 Å, order 0.51"], "forming": ["Hf–O 2.28 Å, order 0.32", "H–O 1.19 Å, order 0.50", "H–O 1.58 Å, order 0.20"], "charge_on_the_first_reactants_atoms_e": 0.14, "structure_Å": "Hf 0.00 0.00 0.00; C 1.15 -1.30 1.54; H 1.79 -0.71 2.21; H 1.81 -2.03 1.06; H 0.46 -1.87 2.19; C 1.22 -0.89 -3.25; H 1.84 -0.60 -4.11; H 0.17 -0.85 -3.55; H 1.46 -1.94 -3.01; C 1.49 0.01 -2.08; C 1.00 1.34 -1.89; H 0.34 1.87 -2.57; C 1.56 1.86 -0.70; H 1.38 2.86 -0.30; C 2.36 0.86 -0.11; H 2.91 0.94 0.82; C 2.32 -0.28 -0.97; H 2.85 -1.21 -0.81; C -2.64 -1.22 2.06; H -3.23 -1.60 1.21; H -3.34 -1.04 2.89; H -1.94 -2.01 2.36; C -1.92 0.04 1.68; C -0.78 0.59 2.33; H -0.27 0.15 3.19; C -0.41 1.78 1.68; H 0.42 2.43 1.96; C -1.33 2.00 0.62; H -1.34 2.85 -0.07; C -2.27 0.94 0.65; H -3.10 0.80 -0.04; C -2.04 0.71 -2.54; H -3.09 0.44 -2.74; H -1.52 0.81 -3.52; H -2.02 1.69 -2.05; O -1.42 -0.28 -1.74; O -2.54 -2.38 -1.91; H -2.00 -1.31 -1.93; Si -1.92 -3.67 -2.68; H -2.90 -4.77 -2.77; H -1.42 -3.32 -4.04; O -0.62 -4.23 -1.81; Si 0.17 -3.58 -0.55; H 1.56 -3.25 -0.93; H 0.14 -4.48 0.62; O -0.67 -2.17 -0.20; H -1.55 -2.25 -0.68"}], "lowest_complexes_found": [{"what": "the products' complex", "enthalpy_over_the_free_reactants_at_298_K_kJ_mol": {"ωB97M-V": -72.1, "PW6B95-D3(BJ)": -71.0, "PBE0-D3(BJ)": -72.2, "r²SCAN-D4": -66.6, "range": "5.6 kJ/mol, 8% of their mean size", "signs": "agree"}, "entropy_at_298_K_J_mol_K": -197.7, "parting": ["Hf–O 4.18 Å, order 0.03", "H–O 1.83 Å, order 0.07", "H–O 1.92 Å, order 0.06"], "forming": ["Hf–O 2.02 Å, order 0.72", "H–O 0.97 Å, order 0.94", "H–O 0.98 Å, order 0.87"], "charge_on_the_first_reactants_atoms_e": 0.19}, {"what": "the reactants' complex", "enthalpy_over_the_free_reactants_at_298_K_kJ_mol": {"ωB97M-V": -58.6, "PW6B95-D3(BJ)": -55.1, "PBE0-D3(BJ)": -59.4, "r²SCAN-D4": -57.7, "range": "4.3 kJ/mol, 7% of their mean size", "signs": "agree"}, "entropy_at_298_K_J_mol_K": -215.6, "parting": ["Hf–O 2.02 Å, order 0.70", "H–O 0.97 Å, order 0.85", "H–O 0.98 Å, order 0.86"], "forming": ["Hf–O 3.93 Å, order 0.04", "H–O 1.77 Å, order 0.06", "H–O 3.30 Å, order 0.00"], "charge_on_the_first_reactants_atoms_e": 0.18}]}], "rates": {"°C": [100, 200, 300, 400], "log10_rate_constant_cm3_per_molecule_and_s": {"ωB97M-V": [-18.4, -18.5, -18.5, -18.5], "PW6B95-D3(BJ)": [-18.3, -18.4, -18.4, -18.5], "PBE0-D3(BJ)": [-18.1, -18.3, -18.3, -18.4], "r²SCAN-D4": [-17.9, -18.1, -18.2, -18.3], "range": [0.5, 0.4, 0.3, 0.2]}, "ωB97M-V_log10_chance_per_collision": [-8.7, -8.9, -9.0, -9.0], "ωB97M-V_limited_at_300_°C_by": "a saddle", "ωB97M-V_tunnelling_factor_at_the_highest_saddle": [1.0, 1.0, 1.0, 1.0]}, "doubts": ["Only paths on which the neighbouring OH passes the proton on were sought here, and the direct one may be lower.", "Some of these results are doubtful; see the notes after them."], "notes_on_the_results": {"doubts": ["Its highest saddle lies below the free reactants in electronic energy, where transition-state theory overstates the rate. No barrier was sought on the way into the complex before it."]}, "run_times": ["search over shapes, conformers and spins, with the learned potential OrbMol-v2, 2 runs (36 to 41 atoms): 293 to 297 s each on 16 vCPUs (AMD EPYC, Intel Xeon).", "ωB97X-D3(BJ) relaxations and vibrations, and single points in four functionals, in PySCF (36 atoms): 8,254 s on 16 vCPUs (AMD EPYC).", "search over shapes, conformers and spins, with the learned potential OrbMol-v2, 2 runs (6 to 11 atoms): 12 to 36 s each on 4 vCPUs (AMD EPYC, Intel Xeon).", "ωB97X-D3(BJ) relaxations and vibrations, and single points in four functionals, in PySCF (11 atoms): 267 s on 8 vCPUs (AMD EPYC).", "ωB97X-D3(BJ) relaxations and vibrations, and single points in four functionals, in PySCF (41 atoms): 10,522 s on 32 vCPUs (AMD EPYC).", "ωB97X-D3(BJ) relaxations and vibrations, and single points in four functionals, in PySCF (6 atoms): 31 s on 4 vCPUs (AMD EPYC).", "search for a reaction's path, with the learned potential OrbMol-v2 (47 atoms): 4,076 s on 16 vCPUs (AMD EPYC).", "ωB97X-D3(BJ) saddle search and vibrations, and single points in four functionals, in PySCF (47 atoms): 15,338 s on 32 vCPUs (AMD EPYC).", "ωB97X-D3(BJ) relaxation of a complex, its vibrations, and single points in four functionals, in PySCF, 2 runs (47 atoms): 16,246 to 29,295 s each on 32 vCPUs (AMD EPYC).", "search for a reaction's path, with the learned potential OrbMol-v2 (47 atoms): 4,334 s on 32 vCPUs (AMD EPYC)."]}